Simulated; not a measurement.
{"material": "P6₃22 Ni₃N(0001) on Pm-3m CsCl(110)", "family": "metals on semiconductors and insulators", "design": {"substrate": "CsCl", "film": "Ni3N", "fit": 1}, "method": "One abrupt interface between two stoichiometric slabs in vacuum, at 0 K, with the film strained to the substrate. Indices are on the axes of each space group's standard setting. Each crystal was relaxed beforehand in r²SCAN+rVV10 in VASP. The learned potential PET-MAD ranked its faces and endings, and with D3 chose the arrangement, and but for magnetic metals and some other magnets set the film's thinning and inner displacements and each slab's far face, which DFT holds as they are. r²SCAN+rVV10 in our DFT code (PAW, 480 eV, dipole correction) relaxed up to 6 Å on each side of the interface, and the same atoms of each slab alone, for up to three pairs of endings. The values are those of the pair with the highest work of separation less the cost of its two cuts, which is the potential's less what the bare slabs gain in DFT. Band edges are those of the unstrained bulk crystals in HSE06, plus any spin–orbit shift from r²SCAN in VASP, lined up by the atoms' potentials in each slab's middle, and followed to the interface along any field there.", "check_against_measurements": {"summary": "The barriers were compared with published measurements on 249 pairs, whatever face was measured and with a pair's two barriers related by its measured gap, and were 0.45 eV off for electrons and 0.53 for holes (root mean square), with the largest misses on wide gaps. Their differences between two substrates under one metal beat predicting none, though for electrons only narrowly without the gaps of over 5 eV, but those between two metals on one substrate didn't: they were 0.44 eV off against 0.38, though 70% of those measured at 0.2 eV or more had the right sign. The works were compared with those of 62 pairs, mostly from liquid drops on ceramics or glass and then raised by 28% (the median by which the solid metals' calculated surface energies exceed their liquids' measured surface tensions), and were 0.76 J/m² too high on average, most of all on nitrides, SiC and diamond, and their differences were worse than predicting none (1.04 against 0.54 J/m²). The dipole is unchecked. Where two metals' barriers were calculated to differ by 0.65 eV or more, the measured difference was typically a third of that, so a ranking of metals is the calculation's, and may not hold in real contacts. The 25 electron barriers that were calculated at 0.6 eV or less, with 1.5 eV or more for holes, were 0.5 eV too low on average. About a fifth of the library was added after this comparison: most of its magnets, ordered alloys and semimetals, every crystal of over 24 atoms, and those with Pr, Nd or a noble gas. Eleven electron barriers with those metals, seven of them Cr's, were then 0.77 eV off, or 0.43 without Cr on BN, which was 2.2 eV too low. Three more were stopped unfinished.", "properties": {"electron barrier": {"bar": "missed, with an error in a change of substrate of 0.63 eV, against a bar of 0.40 and 1.31 for predicting no change", "least_change_taken_as_resolved": "0.65 eV"}, "hole barrier": {"bar": "missed, with an error in a change of substrate of 0.80 eV, against a bar of 0.40 and 1.71 for predicting no change", "least_change_taken_as_resolved": "0.8 eV"}}, "failed": {"a barrier's change between two metals on one substrate": "an error of 0.44 eV, against a bar of 0.40 and 0.38 for predicting no change", "work of separation": "an error in a change of 1.04 J/m², against a bar of 0.45 and 0.54 for predicting no change"}}, "known_limit": "Against measurements of liquid metals on crystals with a gap, this method's works of separation did worse than predicting no change. They are those of ideal, clean faces, and can be many times the measured ones, above all on diamond, SiC and nitrides.", "warnings": ["Nothing tests how far the two crystals would react in time, or whether this interface could be grown. Other faces, endings or oxygen contents can give very different values."], "substrate": {"formula": "CsCl", "space_group": "Pm-3m", "lattice_lengths_A": [4.092, 4.092, 4.092], "face": "(110)", "cells_in_the_ending": 1, "outer_planes_before_relaxing": "CsCl, CsCl at 2.9 Å", "on_the_relaxed_bare_face": "each element's outermost atom lies at a depth of 0.0 Å for Cs and 0.0 Å for Cl", "hse06_gap_eV": 6.59, "r2scan_rvv10_gap_without_spin_orbit_coupling_eV": 5.82, "spin_orbit_coupling_included": true, "bare_ionisation_energy_eV": 6.48, "bare_electron_affinity_eV": -0.11}, "film": {"formula": "Ni3N", "space_group": "P6_322", "lattice_lengths_A": [4.57, 4.57, 4.228], "face": "(0001)", "cells_in_the_ending": 1, "outer_planes_before_relaxing": "Ni₃, N at 1.1 Å, Ni₃ at 2.1 Å", "on_the_relaxed_bare_face": "each element's outermost atom lies at a depth of 0.0 Å for Ni and 0.7 Å for N", "note": "The lattice lengths are the unstrained crystal's, and the bare levels the strained film's.", "bare_work_function_eV": 5.18}, "fit": "5 cells of Ni₃N(0001) on 4 of CsCl(110), with [1-100] along [001], in 94.7 Å² and 176 atoms; the film is strained by +3.4% and +1.3% in the plane and −2.5% along its normal", "values": {"electron_barrier_eV": 2.23, "hole_barrier_eV": 4.36, "work_of_separation_J_per_m2": 0.56, "shortest_distance_across_A": 2.38, "interface_dipole_eV": 3.06}, "standard_errors": {}, "definitions": {"electron_barrier_eV": "The substrate's conduction edge less the Fermi level.", "hole_barrier_eV": "The Fermi level less the substrate's valence edge.", "work_of_separation_J_per_m2": "The energy to part the interface into two relaxed slabs, with the film still strained.", "shortest_distance_across_A": "The shortest distance between an atom of the substrate and one of the film.", "interface_dipole_eV": "How far joining raises the film's levels against the substrate's, from where a common vacuum level puts them."}, "search": ["the learned potential PET-MAD, with D3's dispersion, relaxed 32 placings of 2 pairs of endings, and has a work of separation of 0.61 J/m² for this one", "CsCl ends, before relaxing and in one cell of its face, in CsCl, CsCl at 2.9 Å", "Ni₃N ends, before relaxing and in one cell of its face, in Ni₃, N at 1.1 Å, Ni₃ at 2.1 Å", "Ni₃N is chiral, and the search may have laid it in either hand"], "other_endings": ["in the same DFT with Ni₃N ending in N, Ni₃ at 1.1 Å, N at 2.1 Å, which ranks 0.23 J/m² behind: electron barrier 4.95 eV, hole barrier 1.64 eV, dipole +0.69 eV and work of separation 0.32 J/m², with a bare work function of 5.52 eV for Ni₃N and N–Cs nearest across (its joined cell's furthest atom, of N, moved 0.25 Å)"], "bonding": "shortest distance across 2.38 Å (Ni–Cl, the film's atom first); contacts within 1.17 times their covalent radii and 0.7 Å of both atoms' shortest: Ni–Cl 4.2 per nm² at 2.38–2.41 Å, Ni–Cs 10.6 per nm² at 3.00–3.59 Å, N–Cs 1.1 per nm² at 3.67 Å", "structure": {"cell_A": [[-8.185, 0.0, 0.0], [-4.092, -11.575, 0.0], [0.0, 0.0, 44.8]], "symbols": "Cs Cl Cs Cl Cs Cl Cs Cl Cs Cl Cs Cl Cs Cl Cs Cl Cs Cl Cs Cl Cs Cl Cs Cl Cs Cl Cs Cl Cs Cl Cs Cl Cs Cl Cs Cl Cs Cl Cs Cl Cs Cl Cs Cl Cs Cl Cs Cl Cs Cl Cs Cl Cs Cl Cs Cl N Ni Ni Ni N Ni Ni Ni N Ni Ni Ni N Ni Ni Ni N Ni Ni Ni N Ni Ni Ni N Ni Ni Ni N Ni Ni Ni N Ni Ni Ni N Ni Ni Ni N Ni Ni Ni N Ni Ni Ni N Ni Ni Ni N Ni Ni Ni N Ni Ni Ni N Ni Ni Ni N Ni Ni Ni N Ni Ni Ni N Ni Ni Ni N Ni Ni Ni N Ni Ni Ni N Ni Ni Ni N Ni Ni Ni N Ni Ni Ni N Ni Ni Ni N Ni Ni Ni N Ni Ni Ni N Ni Ni Ni N Ni Ni Ni N Ni Ni Ni", "substrate_atoms": 56, "positions_from_the_learned_potential_A": [[-8.18, -0.0, 6.86], [-6.14, -2.9, 6.88], [-8.18, -2.89, 9.75], [-10.23, -11.57, 9.73], [-8.18, -5.79, 12.66], [-6.14, -2.89, 12.66], [-8.18, -2.89, 15.55], [-6.14, -5.79, 15.55], [-8.18, -5.79, 18.45], [-6.14, -2.89, 18.45], [-8.17, -2.88, 21.37], [-6.13, -5.8, 21.33], [-8.14, -5.75, 24.17], [-6.07, -2.82, 24.47], [-4.09, -0.0, 6.86], [-2.05, -2.9, 6.88], [-4.08, -2.89, 9.75], [-6.14, -11.57, 9.73], [-4.09, -5.79, 12.66], [-2.05, -2.89, 12.66], [-4.09, -2.89, 15.55], [-2.05, -5.79, 15.55], [-4.09, -5.79, 18.45], [-2.05, -2.89, 18.45], [-4.07, -2.89, 21.35], [-10.2, -5.81, 21.33], [-4.08, -5.71, 24.13], [-2.04, -2.84, 24.47], [-8.18, -5.79, 6.86], [-6.14, -8.69, 6.88], [-8.18, -8.68, 9.75], [-6.14, -5.79, 9.73], [-4.09, 0.0, 12.66], [-6.14, -8.68, 12.66], [-8.18, -8.68, 15.55], [-2.05, 0.0, 15.55], [-4.09, 0.0, 18.45], [-6.14, -8.68, 18.45], [-8.16, -8.68, 21.35], [-6.11, -11.56, 21.29], [-4.06, -0.04, 24.08], [-6.11, -8.78, 24.67], [-4.09, -5.79, 6.86], [-10.23, -8.69, 6.88], [-4.08, -8.68, 9.75], [-2.05, -5.79, 9.73], [0.0, 0.0, 12.66], [-10.23, -8.68, 12.66], [-4.09, -8.68, 15.55], [-6.14, 0.0, 15.55], [0.0, 0.0, 18.45], [-10.23, -8.68, 18.45], [-4.07, -8.67, 21.39], [-10.23, -11.55, 21.3], [-8.17, -0.03, 24.12], [-10.19, -8.68, 24.79], [-5.38, -10.49, 37.94], [-6.71, -2.0, 37.11], [-5.39, -8.94, 37.11], [-4.01, -11.21, 37.12], [-8.1, -1.2, 36.12], [-3.98, -9.69, 35.04], [-1.29, -0.46, 35.06], [-6.75, -0.41, 35.05], [-5.38, -10.46, 34.04], [-6.73, -1.99, 33.01], [-5.39, -8.91, 33.01], [-4.0, -11.23, 33.02], [-8.1, -1.21, 31.98], [-3.99, -9.71, 30.95], [-1.31, -0.46, 30.97], [-6.74, -0.43, 30.95], [-5.38, -10.47, 29.95], [-6.72, -2.03, 28.89], [-5.4, -8.93, 28.9], [-4.02, -11.31, 28.97], [-8.11, -1.25, 27.74], [-3.99, -9.86, 27.07], [-1.38, -0.42, 27.03], [-6.67, -0.39, 27.04], [-5.38, -1.23, 37.94], [-2.62, -4.31, 37.11], [-9.48, -11.26, 37.11], [-4.01, -1.95, 37.12], [-4.0, -3.52, 36.12], [-3.98, -0.43, 35.04], [-5.38, -2.77, 35.06], [-2.66, -2.72, 35.05], [-5.38, -1.2, 34.04], [-2.64, -4.31, 33.01], [-9.48, -11.22, 33.01], [-4.0, -1.97, 33.02], [-4.01, -3.52, 31.98], [-4.0, -0.44, 30.94], [-5.38, -2.75, 30.96], [-2.66, -2.71, 30.96], [-5.38, -1.2, 29.9], [-2.67, -4.25, 28.93], [-9.47, -11.19, 28.91], [-4.03, -1.99, 28.87], [-4.02, -3.49, 27.73], [-3.99, -0.49, 27.02], [-5.41, -2.85, 26.73], [-2.66, -2.77, 26.74], [-5.38, -5.86, 37.94], [-10.8, -8.94, 37.11], [-5.39, -4.31, 37.11], [-4.01, -6.58, 37.12], [-4.0, -8.15, 36.12], [-3.98, -5.06, 35.04], [-5.38, -7.4, 35.06], [-2.66, -7.35, 35.05], [-5.38, -5.83, 34.04], [-10.82, -8.94, 33.01], [-5.39, -4.28, 33.01], [-4.0, -6.6, 33.02], [-4.01, -8.15, 31.98], [-3.99, -5.08, 30.95], [-5.39, -7.4, 30.97], [-2.65, -7.36, 30.97], [-5.37, -5.83, 29.94], [-10.83, -8.94, 28.92], [-5.37, -4.26, 28.93], [-4.02, -6.66, 28.94], [-4.02, -8.19, 27.76], [-3.99, -5.17, 27.07], [-5.45, -7.34, 26.98], [-2.62, -7.33, 26.96], [-1.29, -3.54, 37.94], [-6.71, -6.63, 37.11], [-1.3, -2.0, 37.11], [-8.1, -4.26, 37.12], [-8.1, -5.83, 36.12], [-8.08, -2.75, 35.04], [-9.47, -5.09, 35.06], [-6.75, -5.04, 35.05], [-1.29, -3.52, 34.04], [-6.73, -6.62, 33.01], [-1.3, -1.96, 33.01], [-8.1, -4.29, 33.02], [-8.1, -5.84, 31.98], [-8.09, -2.76, 30.95], [-9.49, -5.08, 30.98], [-6.74, -5.04, 30.97], [-1.3, -3.51, 29.95], [-6.74, -6.63, 28.96], [-1.31, -2.0, 28.88], [-8.11, -4.31, 28.97], [-8.12, -5.82, 27.8], [-8.07, -2.9, 26.99], [-9.59, -5.07, 27.04], [-6.66, -5.06, 27.05], [-9.47, -8.17, 37.94], [-6.71, -11.26, 37.11], [-9.48, -6.63, 37.11], [-8.1, -8.89, 37.12], [-8.1, -10.46, 36.12], [-8.08, -7.38, 35.04], [-9.47, -9.72, 35.06], [-6.75, -9.67, 35.05], [-9.47, -8.15, 34.04], [-6.73, -11.25, 33.01], [-9.48, -6.59, 33.01], [-8.1, -8.92, 33.02], [-8.1, -10.47, 31.98], [-8.1, -7.39, 30.96], [-9.49, -9.72, 30.97], [-6.74, -9.67, 30.97], [-9.48, -8.16, 29.94], [-6.75, -11.19, 28.91], [-9.5, -6.6, 28.94], [-8.11, -8.94, 28.93], [-8.1, -10.41, 27.75], [-8.06, -7.44, 27.04], [-9.49, -9.68, 26.81], [-6.75, -9.64, 26.79]], "relaxed_positions_A": [[-8.18, -0.0, 6.86], [-6.14, -2.9, 6.88], [-8.18, -2.89, 9.75], [-10.23, -11.57, 9.73], [-8.18, -5.79, 12.66], [-6.14, -2.89, 12.66], [-8.18, -2.89, 15.55], [-6.14, -5.79, 15.55], [-8.18, -5.79, 18.45], [-6.14, -2.89, 18.45], [-8.18, -2.91, 21.37], [-6.14, -5.82, 21.28], [-8.16, -5.77, 24.13], [-6.04, -2.88, 24.4], [-4.09, -0.0, 6.86], [-2.05, -2.9, 6.88], [-4.08, -2.89, 9.75], [-6.14, -11.57, 9.73], [-4.09, -5.79, 12.66], [-2.05, -2.89, 12.66], [-4.09, -2.89, 15.55], [-2.05, -5.79, 15.55], [-4.09, -5.79, 18.45], [-2.05, -2.89, 18.45], [-4.08, -2.91, 21.35], [-10.21, -5.83, 21.29], [-4.08, -5.77, 24.09], [-2.08, -2.88, 24.38], [-8.18, -5.79, 6.86], [-6.14, -8.69, 6.88], [-8.18, -8.68, 9.75], [-6.14, -5.79, 9.73], [-4.09, 0.0, 12.66], [-6.14, -8.68, 12.66], [-8.18, -8.68, 15.55], [-2.05, 0.0, 15.55], [-4.09, 0.0, 18.45], [-6.14, -8.68, 18.45], [-8.17, -8.71, 21.39], [-6.12, -11.58, 21.24], [-4.08, -0.09, 24.03], [-6.16, -8.88, 24.55], [-4.09, -5.79, 6.86], [-10.23, -8.69, 6.88], [-4.08, -8.68, 9.75], [-2.05, -5.79, 9.73], [0.0, 0.0, 12.66], [-10.23, -8.68, 12.66], [-4.09, -8.68, 15.55], [-6.14, 0.0, 15.55], [0.0, 0.0, 18.45], [-10.23, -8.68, 18.45], [-4.09, -8.71, 21.4], [-10.23, -11.58, 21.25], [-8.17, -0.08, 24.1], [-10.16, -8.83, 24.63], [-5.38, -10.47, 37.97], [-6.72, -1.98, 37.14], [-5.4, -8.93, 37.14], [-4.02, -11.19, 37.15], [-8.1, -1.19, 36.14], [-3.99, -9.68, 35.07], [-1.29, -0.44, 35.08], [-6.76, -0.39, 35.08], [-5.38, -10.45, 34.07], [-6.74, -1.98, 33.04], [-5.39, -8.89, 33.03], [-4.01, -11.22, 33.05], [-8.1, -1.19, 32.01], [-4.0, -9.69, 30.98], [-1.32, -0.45, 30.98], [-6.74, -0.41, 30.98], [-5.38, -10.46, 29.96], [-6.72, -2.01, 28.92], [-5.4, -8.91, 28.92], [-4.02, -11.29, 28.99], [-8.11, -1.23, 27.74], [-4.0, -9.85, 27.07], [-1.38, -0.42, 27.04], [-6.68, -0.37, 27.06], [-5.38, -1.21, 37.97], [-2.62, -4.3, 37.14], [-9.49, -11.24, 37.14], [-4.02, -1.93, 37.15], [-4.01, -3.5, 36.14], [-3.99, -0.42, 35.07], [-5.39, -2.76, 35.08], [-2.66, -2.71, 35.08], [-5.38, -1.19, 34.07], [-2.64, -4.29, 33.04], [-9.49, -11.21, 33.03], [-4.01, -1.96, 33.05], [-4.01, -3.51, 32.01], [-4.0, -0.42, 30.95], [-5.37, -2.73, 30.98], [-2.67, -2.7, 30.98], [-5.38, -1.18, 29.92], [-2.68, -4.22, 28.93], [-9.46, -11.17, 28.9], [-4.04, -1.97, 28.85], [-4.03, -3.47, 27.72], [-3.95, -0.45, 27.01], [-5.42, -2.83, 26.72], [-2.66, -2.78, 26.72], [-5.38, -5.84, 37.97], [-10.81, -8.93, 37.14], [-5.4, -4.3, 37.14], [-4.02, -6.56, 37.15], [-4.01, -8.13, 36.14], [-3.99, -5.05, 35.07], [-5.39, -7.39, 35.08], [-2.66, -7.34, 35.08], [-5.38, -5.82, 34.07], [-10.83, -8.92, 33.04], [-5.39, -4.26, 33.03], [-4.01, -6.59, 33.05], [-4.01, -8.14, 32.01], [-3.99, -5.06, 30.98], [-5.39, -7.39, 30.99], [-2.66, -7.35, 30.99], [-5.38, -5.81, 29.96], [-10.83, -8.94, 28.93], [-5.36, -4.24, 28.94], [-4.01, -6.63, 28.97], [-4.02, -8.18, 27.75], [-3.98, -5.15, 27.07], [-5.43, -7.3, 27.02], [-2.63, -7.29, 27.01], [-1.29, -3.53, 37.97], [-6.72, -6.61, 37.14], [-1.3, -1.98, 37.14], [-8.11, -4.25, 37.15], [-8.1, -5.82, 36.14], [-8.08, -2.73, 35.07], [-9.48, -5.07, 35.08], [-6.76, -5.02, 35.08], [-1.29, -3.5, 34.07], [-6.74, -6.61, 33.04], [-1.3, -1.95, 33.03], [-8.1, -4.27, 33.05], [-8.1, -5.82, 32.01], [-8.1, -2.73, 30.97], [-9.49, -5.06, 31.0], [-6.74, -5.02, 31.0], [-1.31, -3.5, 29.97], [-6.75, -6.62, 29.0], [-1.33, -1.98, 28.91], [-8.1, -4.3, 28.99], [-8.12, -5.79, 27.8], [-8.07, -2.88, 27.02], [-9.58, -5.05, 27.05], [-6.66, -5.04, 27.07], [-9.48, -8.16, 37.97], [-6.72, -11.24, 37.14], [-9.49, -6.61, 37.14], [-8.11, -8.88, 37.15], [-8.1, -10.45, 36.14], [-8.08, -7.36, 35.07], [-9.48, -9.7, 35.08], [-6.76, -9.65, 35.08], [-9.48, -8.13, 34.07], [-6.74, -11.24, 33.04], [-9.49, -6.58, 33.03], [-8.1, -8.9, 33.05], [-8.1, -10.45, 32.01], [-8.1, -7.38, 30.98], [-9.48, -9.7, 30.99], [-6.75, -9.66, 30.98], [-9.49, -8.15, 29.95], [-6.76, -11.16, 28.91], [-9.5, -6.58, 28.97], [-8.12, -8.92, 28.91], [-8.11, -10.38, 27.72], [-8.05, -7.4, 27.04], [-9.49, -9.64, 26.77], [-6.76, -9.6, 26.76]], "largest_force_eV_per_A": 0.031}, "run_times": ["structure search with the learned potential PET-MAD and D3 (176 atoms): 288 s on 16 vCPUs (AMD EPYC).", "r²SCAN+rVV10 potentials and edges of a bulk crystal in our DFT code (2 atoms): 5 s on 16 vCPUs (AMD EPYC).", "HSE06 band edges of a bulk crystal in our DFT code (2 atoms): 5 s on 16 vCPUs (AMD EPYC).", "r²SCAN+rVV10 relaxation of a slab in our DFT code, 5 runs (56 to 176 atoms): 50 to 851 s each on 16 vCPUs (Intel Xeon).", "r²SCAN+rVV10 single point of a slab in our DFT code, 2 runs (176 atoms): 206 to 314 s each on 60 vCPUs (AMD EPYC, Intel Xeon).", "r²SCAN+rVV10 single point of a slab in our DFT code, 3 runs (56 to 120 atoms): 78 to 320 s each on 16 vCPUs (AMD EPYC, Intel Xeon)."]}